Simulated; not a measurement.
{"formula": "YTiIr2", "space_group": "Fm-3m", "property": "magnetic ground state among collinear orders", "method": {"name": "r²SCAN", "program": "dft", "known_error": "On metals with no moment on V to Ni or in an f shell in our tests, it told rightly whether a magnet has a net moment or is an antiferromagnet in 4 of 7, gave moments to 7 of 18 that have no magnetic order, and made weak magnets' moments several times too large. Its competing phases and elements may have used any of our builds. Put on one zero, their energies agreed within 0.13 meV per atom in nine of ten, but about one magnetic run in fifty ended in another state."}, "notes": ["The moments are spins alone, and a site's is that within a sphere whose radius is about 0.4 of its atom's shortest bond.", "The values with spin–orbit coupling rest on a further run, with no atom moved and the spins started along c. All the others leave it out.", "The polarisation is averaged over about 0.1 eV."], "caution": "Some of these results are doubtful; see the notes after them.", "structure": {"cell": {"a": 6.529}, "sites": [["Y", "4a", 0, 0, 0], ["Ti", "4b", 0.5, 0.5, 0.5], ["Ir", "8c", 0.25, 0.25, 0.25]], "relaxed_in": "r²SCAN", "starting_structure": "a guess, made by putting other elements into a known structure and scaling its cell"}, "values": {"magnetic_order": "ferromagnetic", "kind_of_order_is_decided_in_this_method": false, "net_moment_μB_per_formula_unit": 0.6, "magnetisation_T": 0.1, "site_moments_μB": {"Ti": 0.1, "Ir": 0.28}, "spin_polarisation_at_fermi_level_percent": 5, "with_spin_orbit": {"sizes_of_spin_moments_μB": {"Ir": 0.0}, "net_spin_moment_μB_per_formula_unit": 0.0}, "without_it_on_the_same_k_points": {"sizes_of_spin_moments_μB": {"Ir": 0.34}, "net_spin_moment_μB_per_formula_unit": 0.74}, "list_of_orders": [{"order": "no moments", "energy_meV_per_magnetic_atom": -0.8}, {"order": "parallel spins", "energy_meV_per_magnetic_atom": 0}]}, "ground_state": {"method": "r²SCAN", "program": "dft", "energy_above_hull_meV_per_atom": 290}, "notes_on_the_results": {"notes": ["By their coarse meshes of k-points, the list's energies can be several meV off.", "The magnetic order is undecided, since the lowest states are too close to rank with confidence. One of them has no moments, and the values are for another. DFT often gives a metal weak moments that the real one lacks, so this one's may not be real.", "This is the lowest state found from seven collinear starts. The list's distances and energies, per Ir, are from rougher runs with fewer k-points, on the structure relaxed from parallel spins. With the two compared states relaxed and with the full k-points, the best other state lies 2.6 meV per Ir higher.", "Its states at the Fermi level have no value with spin–orbit coupling, since the ground state and the further runs with it and without it don't all have the same net moment, which may or may not be the coupling's doing.", "The moments vanish in a run with spin–orbit coupling, so the magnetic order that is given may exist only without it."]}}